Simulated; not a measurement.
{"formula": "Cm3SbO7", "space_group": "Cmcm", "property": "magnetic ground state among collinear orders", "method": {"name": "r²SCAN", "program": "dft", "known_error": "On compounds of Ce, Yb and the actinides in our tests, it told rightly whether a magnet has a net moment or is an antiferromagnet in 29 of 41, and gave moments to 30 of 43 that have no magnetic order."}, "notes": ["The moments are spins alone, and a site's is that within a sphere whose radius is about 0.4 of its atom's shortest bond.", "A label such as Cm1 counts that element's sites, in the structure's order.", "The values with spin–orbit coupling rest on a further run, with no atom moved and the spins started along c. All the others leave it out.", "Nearly all the compounds of Cm from which the hull is built are copies of like elements' compounds, so a missing competing phase is likelier than usual.", "The fillings of the 5f orbitals in these states weren't compared, so some of the difference between them may not be a coupling of the spins.", "The gap in r²SCAN is typically 20 to 30% too narrow, by our tests.", "With spin–orbit coupling a gap in r²SCAN is usually too narrow, so it needn't be nearer the real one than the gap without."], "caution": "Some of these results are doubtful; see the notes after them.", "values": {"magnetic_order": "antiferromagnetic", "kind_of_order_is_decided_in_this_method": true, "net_moment_μB_per_formula_unit": 0.0, "site_moments_μB": {"Cm1": [6.44, -6.44], "Cm2": [6.31, -6.31]}, "with_spin_orbit": {"sizes_of_spin_moments_μB": {"Cm": {"from": 6.13, "to": 6.26}}}, "without_it_on_the_same_k_points": {"sizes_of_spin_moments_μB": {"Cm": {"from": 6.31, "to": 6.44}}}, "list_of_orders": [{"order": "spins opposed in all of the Cm2–Cm2 pairs at 3.56 Å, half of the Cm1–Cm2 pairs at 3.76 Å, all of the Cm1–Cm1 pairs at 3.83 Å, all of the Cm2–Cm2 pairs at 3.86 Å and none at 5.41 Å", "energy_meV_per_magnetic_atom": -22}, {"order": "the ground state's order (spins opposed in all of the Cm2–Cm2 pairs at 3.56 Å, half of the Cm1–Cm2 pairs at 3.76 Å, all of the Cm1–Cm1 pairs at 3.83 Å, all of the Cm2–Cm2 pairs at 3.86 Å and 1/3 at 5.41 Å)", "energy_meV_per_magnetic_atom": -22}, {"order": "spins opposed in all of the Cm2–Cm2 pairs at 3.56 Å, all of the Cm1–Cm2 pairs at 3.76 Å, none of the Cm1–Cm1 pairs at 3.83 Å, half of the Cm2–Cm2 pairs at 3.86 Å and half at 5.41 Å", "energy_meV_per_magnetic_atom": -19.8}, {"order": "parallel spins", "energy_meV_per_magnetic_atom": 0}]}, "structure": {"cell": {"a": 7.61, "b": 10.816, "c": 7.656}, "sites": [["Cm", "4a", 0, 0, 0], ["Cm", "8g", 0.234, 0.2665, 0.25], ["Sb", "4b", 0, 0.5, 0], ["O", "4c", 0, 0.135, 0.25], ["O", "4c", 0, 0.4376, 0.25], ["O", "4c", 0, 0.8701, 0.25], ["O", "16h", 0.1914, 0.3778, 0.5298]], "relaxed_in": "r²SCAN", "starting_structure": "a guess, made by putting other elements into another crystal's structure, with its cell estimated from like compounds, by learned potentials and a fit to DFT's volumes"}, "ground_state": {"method": "r²SCAN", "program": "dft", "energy_above_hull_meV_per_atom": 0}, "notes_on_the_results": {"notes": ["By their coarse meshes of k-points, the list's energies can be several meV off.", "The crystal's relaxation began in space group C222_1 with 22 atoms in the primitive cell, and ended within 0.03 Å of the higher symmetry of space group Cmcm.", "Spins are opposed in all of the Cm2–Cm2 pairs at 3.56 Å and in half of the Cm1–Cm2 pairs at 3.76 Å. The spins form (111) layers 1.1 to 1.3 Å apart, two up and two down.", "No state is clearly lower than this one, of those found from 18 collinear starts. The list's distances and energies, per Cm, are from rougher runs with fewer k-points, on the structure relaxed from parallel spins. With the two compared states relaxed and with the full k-points, this state lies 22 meV per Cm below parallel spins. The list leaves out further states, from −19.5 up."]}}